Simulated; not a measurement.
{"property": "ideal biaxial strength", "host": "TiAl", "host_structure": "L1₀", "load": "biaxial tension in (1 0 0)", "series": ["Ideal strengths of L1₀ TiAl", "The ideal strength of L1₀ crystals in biaxial tension in (1 0 0)"], "definition": "The crystal is stretched equally along x and y, in (1 0 0), as in a strained film. It is free along the normal, and its atoms relax. The stress is the mean of xx and yy. The x axis is along [0 1 0]. The ideal strength is the first peak of the true stress against the engineering strain, along a path that keeps the cell's periodicity and the symmetry that the load leaves. It is an upper bound for a crystal with no defects, and real ones usually fail far below it.", "method": "r²SCAN, PBEsol and RPBE each relaxed the crystal and followed its own path, in VASP 6.6.1 (a patched build), in a cell of 2 atoms with 4,500 k-points and Methfessel–Paxton smearing of 0.2 eV. All values are from plane waves to 600 eV and the PAW datasets Ti_sv_GW and Al. Stresses were corrected for the basis's Pulay stress. An optimiser of ours relaxed whatever the load's symmetry leaves free, until what was left should change the stress by about 1% or 0.02 GPa, though a point, even the peak, can be some 6% high where the crystal is about to give way. The highest point was then nudged, within that symmetry, and relaxed again more tightly. A fall of under 2% or 0.12 GPa isn't counted as a peak. The peak is the highest calculated point, so its strain can be off by half a step, and its stress can be about 2% low. The runs had no spin. r²SCAN's path was tested near its highest stress, and further back if it was unstable there. The test took the phonons by finite displacements (Phonopy), at the 16 wavevectors of a supercell of 32 atoms with 108 k-points, and long waves in every direction from the elastic constants under that stress. It misses instabilities at other wavevectors, and any that has healed by that strain. Wavevectors are in the conventional cell's reciprocal vectors. There is no spin–orbit coupling, zero-point motion or temperature.", "known_errors": "Values of this sort haven't been checked against measurements. In a sample of cases, a finer k-mesh with less smearing moved most peaks by under 1%, but several metals' by up to 7%. Where a curve pauses, the mesh can also decide whether that pause counts as the first peak, and so change the value severalfold. Single points in a second code, our DFT code, on the same structures gave most peak stresses within 2%, and all over 1 GPa within 6%. A metal's first slope is less certain than its peak. ", "doubts": ["Some of these results are doubtful; see the notes after them."], "peak_stress_GPa": {"r2SCAN": 9.96, "PBEsol": 9.02, "RPBE": 8.56}, "agreement": "The methods span 1.4 GPa, or 15% of their mean size.", "strain_at_the_peak_percent": {"r2SCAN": 10.0, "PBEsol": 9.6, "RPBE": 9.6}, "how_the_path_ends": {"r2SCAN, PBEsol and RPBE": "The stress passes through a smooth peak."}, "earlier_instability": "In r²SCAN no tested phonon or long wave is clearly unstable at a strain of 9.0%, where the stress is 99% of its highest.", "peak_stress_over_modulus_under_this_load_r2SCAN": 0.052, "unstrained_crystal": {"space_group": "P4/mmm (123)", "conventional_cell_to_which_the_indices_refer": {"r2SCAN": {"a_ang": 3.975, "c_ang": 4.062}, "PBEsol": {"a_ang": 3.955, "c_ang": 4.04}, "RPBE": {"a_ang": 4.024, "c_ang": 4.104}}, "modulus_under_this_load_from_the_elastic_constants_r2SCAN_GPa": 192, "the_same_from_a_parabola_through_the_path's_first_three_points_r2SCAN_GPa": 194, "structure_r2SCAN": {"cell_ang": [[-1.988, 0.0, 1.988], [1.988, 0.0, 1.988], [0.0, 4.062, 0.0]], "atoms_ang": ["Ti 0.000 0.000 0.000", "Al 0.000 2.031 1.988"]}}, "path_r2SCAN": {"columns": ["strain_percent", "stress_GPa", "energy_meV_per_atom", "volume_change_percent", "strain_along_z_percent", "the_Ti–Al_bond_that_stretches_most_ang"], "rows": ["0.0 | 0.0 | 0.0 | 0.0 | 0.0 | 2.842", "0.8 | 1.45 | 1.2 | 0.8 | -0.8 | 2.865", "2.0 | 3.22 | 6.9 | 1.9 | -2.1 | 2.899", "4.0 | 5.72 | 24.8 | 3.4 | -4.4 | 2.955", "6.0 | 7.9 | 52.1 | 5.0 | -6.6 | 3.012", "8.0 | 9.46 | 86.8 | 6.2 | -9.0 | 3.069", "9.0 | 9.85 | 105.9 | 6.5 | -10.3 | 3.098", "10.0 | 9.96 | 125.3 | 6.7 | -11.8 | 3.126", "10.5 | 9.85 | 135.0 | 6.7 | -12.6 | 3.14", "11.0 | 9.4 | 144.2 | 6.4 | -13.6 | 3.154", "12.0 | 6.5 | 159.6 | 4.6 | -16.6 | 3.183"]}, "tests_of_stability_r2SCAN": {"columns": ["strain_percent", "lowest_phonon", "stiffness_of_the_softest_long_wave_GPa"], "rows": ["9.0 | 2.60 THz at q = (0.5, 0.5, 0.5) | 15.4"]}, "path_PBEsol_strain_percent_and_stress_GPa": "0.0 0.0; 0.8 1.22; 2.0 2.74; 4.0 5.18; 6.0 7.26; 8.0 8.64; 9.0 8.95; 9.6 9.02; 10.0 9.01; 10.5 8.85; 11.0 8.41; 12.0 6.17", "path_RPBE_strain_percent_and_stress_GPa": "0.0 0.01; 0.8 1.24; 2.0 2.76; 4.0 4.97; 6.0 6.86; 8.0 8.19; 9.0 8.49; 9.6 8.56; 10.0 8.52; 10.5 8.38; 11.0 7.9; 12.0 5.53", "at_the_highest_stress_r2SCAN": {"space_group": "Cmmm (65)", "stresses_xx_yy_zz_yz_xz_xy_GPa_tension_positive": [10.9, 8.98, 0.0, 0.0, 0.0, 0.0], "bonds_in_the_cell_with_their_lengths_unstrained_and_here_ang": ["4 Ti–Al: 2.84 to 3.13", "4 Ti–Al: 2.84 to 2.84", "2 Ti–Ti: 2.81 to 2.80", "2 Al–Al: 2.81 to 2.80"], "structure": {"cell_ang": [[-2.186, 0.0, 1.753], [2.186, 0.0, 1.753], [0.0, 4.468, 0.0]], "atoms_ang": ["Ti 0.000 0.000 0.000", "Al 0.000 2.234 1.753"]}}, "notes_on_the_results": {"doubts": ["At the highest stress, r²SCAN has a state with moments of up to 0.67 μB that is 16.8 meV an atom lower. On the same structure its stress is about 8.69 GPa, against 9.96 without spin."]}, "run_times": ["r²SCAN relaxation of the crystal, in VASP (2 atoms): 382 s on 16 vCPUs (AMD EPYC).", "r²SCAN relaxations along the path, in VASP (2 atoms): 1,129 s on 16 vCPUs (AMD EPYC).", "r²SCAN single point at the peak, and a trial of moments, in VASP (2 atoms): 227 s on 16 vCPUs (AMD EPYC).", "r²SCAN phonons and stiffness of the unstrained crystal, in VASP (32 atoms): 2,165 s on 32 vCPUs (AMD EPYC).", "r²SCAN phonons and stiffness of the strained crystal, in VASP (32 atoms): 2,913 s on 32 vCPUs (Intel Xeon).", "PBEsol relaxation of the crystal, in VASP (2 atoms): 45 s on 16 vCPUs (AMD EPYC).", "PBEsol relaxations along the path, in VASP (2 atoms): 404 s on 16 vCPUs (Intel Xeon).", "RPBE relaxation of the crystal, in VASP (2 atoms): 51 s on 16 vCPUs (AMD EPYC).", "RPBE relaxations along the path, in VASP (2 atoms): 498 s on 16 vCPUs (AMD EPYC)."]}